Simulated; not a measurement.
{"formula": "Y3In11", "space_group": "Immm", "property": "Bader charges", "method": {"name": "r²SCAN, with Bader's analysis of the density", "program": "our DFT code", "known_error": "In our tests on over 100 crystals, our DFT code's and VASP's mean charges of an element differed by 0.01 e in the median, and by about 0.3 e at most, in perchlorates, where our DFT code's match a calculation with all the electrons."}, "notes": ["Sites are numbered by element in the order of the structure's list, and are given only where an element's atoms differ by 0.05 e or more.", "A Bader charge is not an oxidation state: in a salt it's usually smaller, and in an alloy it also counts how the atoms share the space.", "Our own script averages the atoms' charges, and gives any maximum of the density on a bond between two like atoms of a non-metal or metalloid to those atoms.", "Electrons between the atoms, as in an electride, count as an atom's unless the density has a maximum there."], "values": {"mean_charges_e": {"Y": 1.52, "In": -0.41}, "charges_of_unlike_sites_e": {"In1": -0.53, "In2": -0.27, "In3": -0.21, "In4": -0.66}, "mean_basin_volumes_Å3": {"Y": 19.5, "In": 27.6}}, "structure": {"cell": {"a": 4.484, "b": 12.271, "c": 13.168}, "sites": [["Y", "2a", 0, 0, 0], ["Y", "4i", 0, 0, 0.3118], ["In", "2d", 0.5, 0, 0.5], ["In", "4h", 0, 0.1818, 0.5], ["In", "8l", 0, 0.2811, 0.1519], ["In", "8l", 0, 0.3829, 0.3546]], "relaxed_in": "r²SCAN", "starting_structure": "a guess, made by putting other elements into a known structure and scaling its cell"}, "ground_state": {"method": "r²SCAN", "program": "our DFT code", "energy_above_hull_meV_per_atom": 157, "magnetic_order": "none"}, "run_times": {"this_property": ["Our DFT code, r²SCAN single point with Bader charges (14 atoms, 288 k-points): 15 s on 16 vCPUs (AMD EPYC)."]}}